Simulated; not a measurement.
{"material": "amorphous As₂₇Ge₉Te₆₄", "family": "chalcogenide glasses", "design": {"Ge": 9, "As": 27, "Sb": 0, "Si": 0, "Ga": 0, "chalcogens": {"Te": 100}}, "nominal_atomic_percent": {"As": 27, "Ge": 9, "Te": 64.0}, "method": "One small cell of this glass, which a learned potential quenched from the melt. r²SCAN-D3 in the DFT code relaxed the atoms without spin, in a cell whose volume the potential had set, and HSE06 was run on the result. A gap lies between a cell's highest filled and lowest empty levels at Γ. The gap without tail states leaves about four orbitals per hundred atoms out of each band. The formation energy is from the elements' crystals, with no correction. The quench is many orders of magnitude faster than any real melt's, and the glass has no hydrogen or pores, so a deposited film may be denser or lighter. This composition may crystallise or unmix when it is really melted. In tests r²SCAN-D3 lowered the potential's resting cells by 20 to 75 meV/atom, so the potential's structures are approximate.", "check_against_measurements": "None of these values has been checked against measurements.", "atoms_in_the_cell": {"As": 22, "Ge": 7, "Te": 52}, "shows_crystalline_order": false, "formation_energy_ev_per_atom": 0.099, "r2scan_gap_ev": 0.339, "r2scan_gap_without_tail_states_ev": 1.005, "hse06_gap_ev": 0.584, "hse06_gap_without_tail_states_ev": 1.334, "relaxation": {"converged": true, "steps": 14, "energy_change_ev": -2.026, "largest_force_left_ev_per_angstrom": 0.059}, "structure_from_the_learned_potential": {"cubic_cell_side_angstrom": 13.965, "positions_angstrom": {"As": [[6.125, 2.62, 7.669], [2.92, 5.164, 0.04], [4.853, 6.052, 6.69], [9.177, 4.109, 13.807], [9.407, 5.844, 10.585], [10.459, 12.302, 0.065], [7.526, 10.491, 5.064], [10.026, 4.129, 3.154], [7.988, 8.436, 6.485], [1.986, 7.246, 12.936], [3.737, 12.298, 13.68], [2.154, 6.14, 10.689], [13.279, 3.47, 0.518], [5.543, 1.647, 9.941], [3.643, 12.718, 10.004], [13.788, 7.922, 8.599], [0.214, 12.047, 11.313], [11.804, 5.292, 11.095], [5.533, 0.091, 13.61], [11.265, 10.295, 12.794], [8.916, 3.499, 11.394], [4.528, 6.891, 10.447]], "Ge": [[11.521, 4.918, 13.556], [12.055, 9.196, 7.281], [3.665, 0.54, 3.029], [8.125, 9.636, 2.8], [7.228, 13.781, 10.17], [0.46, 0.667, 5.59], [9.592, 7.244, 5.042]], "Te": [[6.154, 10.246, 1.221], [6.805, 5.126, 8.173], [8.673, 9.801, 12.084], [11.932, 1.425, 8.893], [8.384, 7.069, 2.733], [5.464, 4.315, 4.506], [0.552, 2.192, 9.483], [1.804, 2.149, 3.898], [11.744, 11.363, 10.404], [8.191, 13.079, 7.841], [0.186, 6.526, 2.103], [12.901, 5.57, 7.901], [7.223, 12.868, 1.283], [3.818, 12.195, 6.203], [4.699, 2.051, 1.186], [1.963, 10.67, 9.871], [3.178, 5.467, 3.469], [13.913, 12.241, 4.69], [4.675, 7.614, 2.243], [12.323, 2.808, 2.921], [2.518, 0.058, 12.075], [8.702, 7.116, 12.798], [9.89, 4.76, 5.727], [9.032, 1.551, 0.706], [6.299, 3.489, 11.663], [12.097, 1.752, 6.13], [2.674, 3.811, 11.751], [9.285, 0.279, 11.618], [4.133, 8.657, 12.358], [12.595, 1.542, 12.804], [11.965, 8.295, 4.842], [5.467, 5.792, 0.195], [12.774, 13.425, 0.637], [11.732, 7.175, 0.867], [4.248, 9.712, 4.799], [8.32, 2.139, 3.337], [1.981, 0.557, 7.736], [9.673, 12.0, 4.911], [5.481, 13.906, 4.827], [0.919, 9.19, 2.49], [9.66, 9.198, 8.347], [1.64, 8.829, 5.196], [0.232, 10.462, 13.418], [4.109, 8.334, 8.324], [12.674, 7.765, 11.004], [12.841, 11.698, 7.226], [5.9, 11.67, 11.02], [3.004, 4.457, 7.742], [2.442, 12.437, 2.028], [8.609, 1.781, 7.305], [10.526, 10.769, 2.312], [0.907, 5.014, 6.01]]}}, "structure_relaxed_by_dft": {"cubic_cell_side_angstrom": 13.965, "positions_angstrom": {"As": [[6.27, 2.676, 7.593], [2.727, 5.637, 0.051], [5.034, 6.13, 6.533], [8.863, 3.979, 13.94], [9.202, 5.827, 10.71], [10.656, 12.298, 0.317], [7.679, 10.566, 5.017], [9.815, 3.933, 3.3], [7.949, 8.472, 6.366], [2.028, 7.681, 12.74], [3.914, 12.344, 13.738], [2.286, 6.543, 10.507], [13.14, 3.469, 0.503], [5.46, 1.726, 9.762], [3.604, 12.757, 10.114], [13.576, 7.85, 8.915], [0.088, 12.544, 10.709], [11.55, 5.159, 11.146], [5.717, 0.048, 13.79], [11.337, 10.418, 12.708], [8.655, 3.432, 11.527], [4.773, 6.956, 10.476]], "Ge": [[11.231, 4.775, 13.588], [11.923, 9.043, 7.374], [3.665, 0.538, 3.128], [8.065, 9.507, 2.826], [7.135, 13.881, 10.145], [0.406, 0.594, 5.606], [9.517, 7.156, 5.048]], "Te": [[6.259, 10.131, 1.129], [6.726, 5.151, 8.284], [8.816, 10.165, 12.103], [12.47, 1.622, 9.124], [8.017, 6.946, 2.926], [5.638, 4.125, 4.483], [1.205, 2.181, 9.374], [1.573, 1.996, 3.735], [11.662, 11.53, 10.31], [7.978, 13.218, 7.744], [13.914, 6.692, 1.788], [13.131, 5.428, 8.153], [7.308, 12.731, 1.456], [3.812, 11.94, 6.177], [4.695, 1.989, 1.261], [1.977, 10.571, 10.201], [3.235, 4.906, 3.53], [13.577, 12.239, 4.666], [4.096, 7.289, 2.238], [12.251, 2.861, 2.896], [2.719, 0.149, 12.171], [8.442, 7.387, 12.638], [9.562, 4.681, 5.806], [9.085, 1.443, 0.774], [6.045, 3.337, 11.707], [12.452, 2.185, 6.396], [2.058, 4.238, 11.763], [9.188, 0.307, 11.626], [4.297, 8.881, 12.244], [12.517, 1.38, 12.853], [11.984, 8.037, 4.951], [5.376, 5.782, 0.287], [13.123, 13.333, 0.674], [11.326, 7.14, 0.793], [4.318, 9.537, 4.669], [8.507, 1.731, 3.531], [2.024, 0.134, 7.606], [10.003, 11.813, 4.802], [5.36, 13.851, 5.018], [0.728, 9.361, 1.971], [9.471, 9.135, 8.332], [1.709, 8.748, 4.565], [0.698, 10.967, 12.706], [4.614, 8.415, 8.343], [12.529, 7.583, 11.333], [13.214, 11.39, 7.331], [5.868, 11.707, 10.89], [3.219, 4.614, 7.7], [2.743, 12.297, 2.083], [8.814, 1.838, 7.476], [10.722, 10.52, 2.403], [1.071, 5.507, 6.16]]}}, "run_times": ["a learned potential's quench at 0.5 K/ps in LAMMPS, 4 melts to a run, 4 runs (400 atoms): 4,526 to 5,447 s each on 4 vCPUs (AMD EPYC, Intel Xeon).", "a learned potential's quench of 6 small cells in LAMMPS (81 atoms): 200 s on 4 vCPUs (AMD EPYC).", "r²SCAN-D3 relaxation, 6 runs (81 to 82 atoms): 174 to 308 s each on 16 vCPUs (AMD EPYC, Intel Xeon).", "r²SCAN-D3 single point, 6 runs (81 to 82 atoms): 12 to 28 s each on 16 vCPUs (AMD EPYC, Intel Xeon).", "HSE06 single point, 6 runs (81 to 82 atoms): 34 to 125 s each on 16 vCPUs (AMD EPYC, Intel Xeon)."]}